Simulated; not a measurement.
{"formula": "Ra2InO3Cl", "space_group": "P4/nmm", "property": "effective masses", "method": {"name": "r²SCAN without spin–orbit coupling or phonons, as the bare bands' conductivity masses, averaged over each edge's carriers at 300 K", "program": "The DFT code and BoltzTraP2 26.3.1", "known_error": "In our tests against HSE06 with spin–orbit coupling, r²SCAN's mean masses were 8% off for the electrons of 12 semiconductors and 13% off for the holes of nine, which were mostly too light."}, "notes": ["A carrier's mass is the harmonic mean over directions.", "The distance to the next band is the least at one k-point, among the states within 0.1 eV of the edge.", "Values are capped at 50 mₑ. A heavier mass is only rough, and the interpolation's noise can make it far too light.", "The remaining notes are on the crystal's structure and ground state.", "Nearly all the compounds of Ra from which the hull is built are copies of like elements' compounds, so a missing competing phase is likelier than usual.", "The gap of an oxide of Zn, Cd, In or tetravalent Sn in r²SCAN is often half the real one."], "caution": "Some of these results are doubtful; see the notes after them.", "values": {"electron_mass_mₑ": 0.33, "electron_masses_by_direction_mₑ": {"in the ab plane": 0.28, "along c": 0.52}, "electron_density_of_states_mass_mₑ": 0.34, "effective_density_of_conduction_states_at_300_K_per_cm3": 4.9e+18, "conduction_bottom_at": "Γ", "distance_to_the_next_conduction_band_eV": 0.27, "hole_mass_mₑ": 1.1, "hole_masses_by_direction_mₑ": {"in the ab plane": 0.72, "along c": "over 50"}, "hole_density_of_states_mass_mₑ": 2.4, "effective_density_of_valence_states_at_300_K_per_cm3": 9.4e+19, "valence_top_at": "A", "distance_to_the_next_valence_band_eV": 0.0}, "structure": {"origin_choice": 2, "cell": {"a": 4.297, "c": 15.564}, "sites": [["Ra", "2c", 0.25, 0.25, 0.0949], ["Ra", "2c", 0.25, 0.25, 0.3513], ["In", "2c", 0.25, 0.25, 0.7878], ["O", "2c", 0.25, 0.25, 0.9221], ["O", "4f", 0.75, 0.25, 0.2351], ["Cl", "2c", 0.25, 0.25, 0.5749]], "relaxed_in": "r²SCAN", "starting_structure": "a guess, made by putting other elements into another crystal's structure, with its cell estimated from like compounds, by learned potentials and a fit to DFT's volumes"}, "ground_state": {"method": "r²SCAN", "program": "dft", "energy_above_hull_meV_per_atom": 0, "magnetic_order": "none"}, "notes_on_the_results": {"notes": ["Holes, whose edge lies at A: 0.72 mₑ in the ab plane and over 32000 along c, with a harmonic mean of 1.09. Their density-of-states mass, with all bands and valleys, is 2.41 mₑ. Two bands meet at the edge, to within 5 meV.", "HSE06 puts the valence top at M, so the holes' masses may differ from these."]}, "run_times": {"this_property": ["r²SCAN single point with band energies, 3 runs (14 atoms, 32 k-points): from 9 s (bands at 1 k-point) to 33 s (bands at 45 k-points) on 4 vCPUs, summing to 61 s.", "r²SCAN single point with band energies, 4 runs (14 atoms, 32 k-points): from 13 s (bands at 109 k-points) to 46 s (bands at 320 k-points) on 16 vCPUs, summing to 99 s.", "BoltzTraP2, band interpolation and Boltzmann transport (14 atoms, 10 bands, 281 irreducible k-points): 10 s on 4 vCPUs (Intel Xeon).", "Together these used 31 vCPU-minutes."]}}